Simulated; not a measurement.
{"series": "Ordered monolayers: R = octadecyl; bare Co(0001); 5.44 molecules per nm²", "what_changes": "the head", "about": "These values are gathered from the members' own records, and the series may have further members that aren't given here. A pair of members is compared in the methods that have both. The methods disagree on it if two put it in opposite orders, each by more than any stated margin, and it's otherwise too close to tell if one is within that margin. Signs are counted likewise. A percentage is null where the mean size is within the margin. Agreement between methods doesn't show that they're right.", "quantities": [{"quantity": "the energy of the equation, per molecule, in eV", "methods_and_checks": ["Plane-wave PAW DFT in VASP 6.6.1, at 0 K with no vibrations. rev-vdW-DF2 relaxed the structures, and r²SCAN+rVV10, optB88-vdW and BEEF-vdW are single points on those. These calculations missed our marks against measured monolayers, as their changes of work function are off by 69 to 87%, mostly too negative, and their energies are unchecked. A second, harder search of 55 random layers found a packing over 0.1 eV lower for 3 of them, by up to 0.3 eV (16%). It moved their changes of work function, which depend strongly on the packing, by about 0.14 eV (12%) on average, and by up to 1.6 eV."], "members": [{"member": "R–COOH → RCOO* + ½ H₂", "rev-vdW-DF2": -2.47, "r²SCAN+rVV10": -2.59, "optB88-vdW": -3.22, "BEEF-vdW": -1.7}, {"member": "R–C≡CH → RCC* + ½ H₂", "rev-vdW-DF2": -3.34, "r²SCAN+rVV10": -3.24, "optB88-vdW": -3.79, "BEEF-vdW": -2.31}, {"member": "R–NH₂ → RNH₂*", "rev-vdW-DF2": -2.15, "r²SCAN+rVV10": -2.21, "optB88-vdW": -2.8, "BEEF-vdW": -1.48}, {"member": "R–OH → RO* + ½ H₂", "rev-vdW-DF2": -2.1, "r²SCAN+rVV10": -2.21, "optB88-vdW": -2.77, "BEEF-vdW": -1.4}, {"member": "R–SH → RS* + ½ H₂", "rev-vdW-DF2": -3.15, "r²SCAN+rVV10": -3.17, "optB88-vdW": -3.73, "BEEF-vdW": -2.34}], "agreement": {"margin": 0.1, "all methods": {"on_each_member's_sign": {"agree": 5, "disagree": 0}, "on_each_pair's_order": {"agree": 8, "disagree": 0, "too_close_to_tell": 2}}, "r²SCAN+rVV10 against rev-vdW-DF2": {"on_each_member's_sign": {"agree": 5, "disagree": 0}, "on_each_pair's_order": {"agree": 8, "disagree": 0, "too_close_to_tell": 2}, "mean_difference": -0.042, "mean_absolute_difference_as_percent_of_the_mean_size": 3.1, "mean_absolute_difference_in_changes_between_members_as_percent_of_their_mean_size": 15.2}, "optB88-vdW against rev-vdW-DF2": {"on_each_member's_sign": {"agree": 5, "disagree": 0}, "on_each_pair's_order": {"agree": 8, "disagree": 0, "too_close_to_tell": 2}, "mean_difference": -0.62, "mean_absolute_difference_as_percent_of_the_mean_size": 23.5, "mean_absolute_difference_in_changes_between_members_as_percent_of_their_mean_size": 19.8}, "BEEF-vdW against rev-vdW-DF2": {"on_each_member's_sign": {"agree": 5, "disagree": 0}, "on_each_pair's_order": {"agree": 8, "disagree": 0, "too_close_to_tell": 2}, "mean_difference": 0.796, "mean_absolute_difference_as_percent_of_the_mean_size": 30.1, "mean_absolute_difference_in_changes_between_members_as_percent_of_their_mean_size": 23.9}}}, {"quantity": "the change of work function, in eV", "methods_and_checks": ["Plane-wave PAW DFT in VASP 6.6.1, at 0 K with no vibrations. rev-vdW-DF2 relaxed the structures, and r²SCAN+rVV10, optB88-vdW and BEEF-vdW are single points on those. These calculations missed our marks against measured monolayers, as their changes of work function are off by 69 to 87%, mostly too negative, and their energies are unchecked. A second, harder search of 55 random layers found a packing over 0.1 eV lower for 3 of them, by up to 0.3 eV (16%). It moved their changes of work function, which depend strongly on the packing, by about 0.14 eV (12%) on average, and by up to 1.6 eV."], "members": [{"member": "R–COOH → RCOO* + ½ H₂", "rev-vdW-DF2": -1.58, "r²SCAN+rVV10": -1.61, "optB88-vdW": -1.5, "BEEF-vdW": -1.36}, {"member": "R–C≡CH → RCC* + ½ H₂", "rev-vdW-DF2": -1.43, "r²SCAN+rVV10": -1.48, "optB88-vdW": -1.37, "BEEF-vdW": -1.21}, {"member": "R–NH₂ → RNH₂*", "rev-vdW-DF2": -3.24, "r²SCAN+rVV10": -3.31, "optB88-vdW": -3.19, "BEEF-vdW": -3.15}, {"member": "R–OH → RO* + ½ H₂", "rev-vdW-DF2": -2.05, "r²SCAN+rVV10": -2.13, "optB88-vdW": -1.99, "BEEF-vdW": -1.86}, {"member": "R–SH → RS* + ½ H₂", "rev-vdW-DF2": -1.78, "r²SCAN+rVV10": -1.79, "optB88-vdW": -1.71, "BEEF-vdW": -1.57}], "agreement": {"margin": 0.3, "all methods": {"on_each_member's_sign": {"agree": 5, "disagree": 0}, "on_each_pair's_order": {"agree": 7, "disagree": 0, "too_close_to_tell": 3}}, "r²SCAN+rVV10 against rev-vdW-DF2": {"on_each_member's_sign": {"agree": 5, "disagree": 0}, "on_each_pair's_order": {"agree": 7, "disagree": 0, "too_close_to_tell": 3}, "mean_difference": -0.048, "mean_absolute_difference_as_percent_of_the_mean_size": 2.4, "mean_absolute_difference_in_changes_between_members_as_percent_of_their_mean_size": 4.4}, "optB88-vdW against rev-vdW-DF2": {"on_each_member's_sign": {"agree": 5, "disagree": 0}, "on_each_pair's_order": {"agree": 7, "disagree": 0, "too_close_to_tell": 3}, "mean_difference": 0.064, "mean_absolute_difference_as_percent_of_the_mean_size": 3.2, "mean_absolute_difference_in_changes_between_members_as_percent_of_their_mean_size": 1.7}, "BEEF-vdW against rev-vdW-DF2": {"on_each_member's_sign": {"agree": 5, "disagree": 0}, "on_each_pair's_order": {"agree": 7, "disagree": 0, "too_close_to_tell": 3}, "mean_difference": 0.186, "mean_absolute_difference_as_percent_of_the_mean_size": 9.2, "mean_absolute_difference_in_changes_between_members_as_percent_of_their_mean_size": 7.1}}}]}